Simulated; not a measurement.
{"formula": "Sr2Zn2Sb2O", "space_group": "P6_3/mmc", "property": "Seebeck coefficient against doping and temperature", "of": {"carriers": "electrons"}, "method": {"name": "Boltzmann equation at a constant relaxation time, on HSE06's bands with spin–orbit coupling, as our own script fitted them to its levels and r²SCAN's", "program": "The DFT code and BoltzTraP2 26.3.1", "known_error": "In our tests on 16 doped crystals with gaps under 1 eV in r²SCAN, it missed 66 measured coefficients by 20 μV/K in the median, and nine in ten by under 70. Our checks add no k-points between the lines that a note describes, so a value can occasionally be off by several times what they show, above all where many bands cross near an edge, as in a supercell."}, "notes": ["Each mass is that of one parabolic band with as many electrons and the same conductivity or Seebeck coefficient. Those are of the electrons alone, and count the undoped crystal's own among them.", "The values without an axis are for grains of all orientations side by side.", "While one sign of carrier conducts, the coefficient depends on how the relaxation time changes with energy, and not on its length. The second set of values has scattering in proportion to the density of states, which in doped crystals missed measurements by more, nearly always falling short, and sometimes had the wrong sign.", "The highest power factor is sought among the dopings of 10¹⁷ to 10²¹ per cm³ that give the coefficient the carriers' own sign, and leave the Fermi level within 0.5 eV of the gap.", "Doping only moves the Fermi level in the static crystal's bands, which is crude at 10²¹ per cm³. Phonon drag and polarons are left out, and whether the crystal can be so doped or so heated isn't calculated.", "The remaining notes are on the crystal's structure and ground state.", "The gap of an oxide of Zn, Cd, In or tetravalent Sn in r²SCAN is often half the real one.", "With spin–orbit coupling a gap in r²SCAN is usually too narrow, so it needn't be nearer the real one than the gap without."], "caution": "Some of these results are doubtful; see the notes after them.", "values": {"net_doping_per_cm3": [1e+18, 1e+19, 1e+20, 1e+21], "seebeck_coefficient_microvolt_per_K": {"300 K": [-478, -282, -111, -26], "600 K": [-566, -369, -181, -51], "900 K": [-595, -420, -228, -74]}, "seebeck_coefficient_with_scattering_by_density_of_states_microvolt_per_K": {"300 K": [-434, -240, -80, -11], "600 K": [-520, -323, -140, -26], "900 K": [-475, -370, -181, -41]}, "seebeck_coefficient_by_axis_microvolt_per_K": {"a": {"300 K": [-478, -282, -111, -28], "600 K": [-567, -370, -182, -54], "900 K": [-595, -422, -230, -78]}, "c": {"300 K": [-478, -282, null, -7], "600 K": [null, null, null, null], "900 K": [null, null, null, null]}}, "conductivity_over_relaxation_time_1e18_per_ohm_m_s": {"300 K": [0.1, 1.0, 10, 84], "600 K": [0.1, 1.0, 9.9, 82], "900 K": [0.1, 0.97, 9.5, 80]}, "conductivity_over_relaxation_time_by_axis_1e18_per_ohm_m_s": {"a": {"300 K": [0.14, 1.4, 13, 110], "600 K": [0.13, 1.3, 13, 110], "900 K": [0.13, 1.3, 13, 110]}, "c": {"300 K": [0.04, 0.4, null, 26], "600 K": [null, null, null, null], "900 K": [null, null, null, null]}}, "undoped_seebeck_coefficient_microvolt_per_K": {"600 K": 7, "900 K": -64}, "undoped_seebeck_coefficient_with_scattering_by_density_of_states_microvolt_per_K": {"600 K": 605, "900 K": 364}, "undoped_seebeck_coefficient_by_axis_microvolt_per_K": {"a": {"600 K": 46, "900 K": -37}, "c": {"600 K": -408, "900 K": null}}, "undoped_conductivity_over_relaxation_time_1e18_per_ohm_m_s": {"600 K": 0.00066, "900 K": 0.024}, "undoped_conductivity_over_relaxation_time_by_axis_1e18_per_ohm_m_s": {"a": {"600 K": 0.0009, "900 K": 0.033}, "c": {"600 K": 0.00017, "900 K": null}}, "undoped_carriers_of_each_sign_per_cm3": {"600 K": 3000000000000000.0, "900 K": 1.2e+17}, "fermi_level_above_the_conduction_band_bottom_eV": {"300 K": [-0.08, -0.02, 0.08, 0.38], "600 K": [-0.21, -0.09, 0.05, 0.37], "900 K": [-0.37, -0.19, 0.01, 0.36]}, "conductivity_mass_in_electron_masses": {"300 K": [0.27, 0.27, 0.27, 0.34], "600 K": [0.28, 0.28, 0.28, 0.34], "900 K": [0.29, 0.29, 0.3, 0.35]}, "seebeck_mass_in_electron_masses": {"300 K": [0.88, 0.88, 0.88, 0.86], "600 K": [0.88, 0.88, 0.88, 0.85], "900 K": [0.87, 0.87, 0.87, 0.85]}, "highest_power_factor_over_relaxation_time_1e10_W_per_m_K2_s": {"300 K": 13, "600 K": 34, "900 K": 58}, "doping_at_that_power_factor_per_cm3": {"300 K": 7e+19, "600 K": 2e+20, "900 K": 3e+20}, "seebeck_coefficient_at_that_power_factor_microvolt_per_K": {"300 K": -136, "600 K": -143, "900 K": -147}, "gap_of_these_bands_eV": 0.94}, "structure": {"cell": {"a": 4.458, "c": 19.675}, "sites": [["Sr", "2a", 0, 0, 0], ["Sr", "2b", 0, 0, 0.25], ["Zn", "4f", "1/3", "2/3", 0.1478], ["Sb", "4f", "1/3", "2/3", 0.6098], ["O", "2c", "1/3", "2/3", 0.25]], "relaxed_in": "r²SCAN", "starting_structure": "a guess, made by putting other elements into another crystal's structure, and relaxing or resizing it with learned potentials"}, "ground_state": {"method": "r²SCAN", "program": "dft", "energy_above_hull_meV_per_atom": 0, "magnetic_order": "none"}, "notes_on_the_results": {"notes": ["The bands are r²SCAN's, corrected by a fit to HSE06's own levels at 34 k-points. Near the edges the fit misses a point that is left out of it by about 2 meV, on average.", "The bands have a gap of 0.94 eV, against a gap of 0.72 eV in r²SCAN with spin–orbit coupling. HSE06 was made self-consistent on a thin k-mesh, which can widen a narrow gap by about 0.05 eV.", "The sums count the calculated bands' states within 1.2 eV of the band edges, with BoltzTraP2's limit on the Fermi function's argument (fd._FD_XMAX) set to 60. For the second set, our script finds the mean squared velocity at each energy in bins of 0.005 meV, on up to eight randomly shifted k-meshes.", "BoltzTraP2 interpolated the bands from 262 k-points that symmetry leaves distinct, and misses further points near the edges by about 2 meV. The crystal's lattice planes lie up to 19.7 Å apart, so each k-point near a band edge was put on a line of 16 across the zone, at right angles to those planes. As a check, the sums were repeated with lines of half as many, and with a Fourier series that is smoother from one line to the next, each time with other random shifts. That changes the given tables of Seebeck coefficients and conductivities by 5% or less, with a coefficient's size taken as at least 86 μV/K and at most 500. Any that it changes by over 5%, or doesn't give, is null, as is an axis's coefficient wherever its conductivity is. So is any mass or power factor that rests on one, or itself changes by over 10%, or whose best doping isn't settled.", "The undoped crystal's own electrons and holes change the coefficient by 10 μV/K or more up to 10¹⁸ per cm³ at 900 K, and the second set's often at heavier doping and lower temperature too. Those values hang on the gap, and on giving electrons and holes the same relaxation time.", "The undoped values hang on the gap, and the coefficient above all on the assumption that electrons and holes have the same relaxation time. At 900 K the two sets disagree even in its sign, so the bands alone don't settle it. At 600 K they hold only for a perfect crystal, since a real one's defects can outnumber so few carriers. At 300 K so few carriers cross the gap that they aren't given."]}, "run_times": {"this_property": ["r²SCAN+SOC single point with band energies, 6 runs (14 atoms, 98 k-points): from 13 s (bands at 4 k-points) to 46 s (bands at 63 k-points) on 16 vCPUs (AMD EPYC), summing to 2.6 min.", "Gaussian-process model of a hybrid's correction to the bands, 3 runs: 1 s each on 4 vCPUs (AMD EPYC), summing to 3 s.", "HSE06+SOC single point with band energies, 3 runs (14 atoms, 16 k-points, light settings): from 72 s (bands at 9 k-points) to 83 s (bands at 12 k-points) on 32 vCPUs (AMD EPYC), summing to 3.8 min.", "r²SCAN+SOC single point with band energies, 2 runs (14 atoms, 98 k-points, bands at 74 k-points): 2.5 to 2.8 min each on 16 vCPUs (Intel Xeon).", "BoltzTraP2, band interpolation and Boltzmann transport, 3 runs (14 atoms, 15 bands): from 41 s to 47 s (both of those: 262 irreducible k-points) on 4 vCPUs (Intel Xeon), summing to 2.2 min.", "Together these used 4.3 vCPU-hours."]}}